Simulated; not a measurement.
{"formula": "Zr5Mn4Ni", "space_group": "P4/mmm", "property": "magnetocrystalline anisotropy and orbital moments", "method": {"name": "r²SCAN with spin–orbit coupling, in the projected form, by second variation, summed by tetrahedra", "program": "dft", "known_error": "On 20 ferromagnetic metals in our tests, given their measured structures and orders, it had the measured easy direction for 16 and the anisotropy constant within a factor of two for 10, but another order can reverse its sign. r²SCAN has no unique form for spins that can tilt. On 60 random magnets with small cells, in the DFT code but with smearing, older PAW data and coarser k-meshes, the spin–orbit part in its multicollinear form, which we trust less, differed from the projected form's by a median of 21%, and had the other sign for 6. In the projected form, second variation came within 10% of self-consistent runs for 56 of the 58 of those that had both."}, "notes": ["The anisotropy is for 0 K, and includes the dipolar energy. We haven't tested the orbital moments against measurements.", "The remaining notes are on the crystal's structure and ground state.", "r²SCAN can give a metal moments that are too large, or that the real one lacks, and can choose the wrong order.", "r²SCAN's large moments on Mn made several metals' volumes over 5% too large in our tests."], "caution": "The crystal's structure or ground state is in some doubt; see the notes after the results.", "structure": {"cell": {"a": 3.09, "c": 19.211}, "sites": [["Zr", "1a", 0, 0, 0], ["Zr", "2g", 0, 0, 0.2056], ["Zr", "2g", 0, 0, 0.4116], ["Mn", "2h", 0.5, 0.5, 0.1044], ["Mn", "2h", 0.5, 0.5, 0.3099], ["Ni", "1d", 0.5, 0.5, 0.5]], "relaxed_in": "r²SCAN", "starting_structure": "a guess, made by putting other elements into a known structure and scaling its cell"}, "values": {"anisotropy_constant_MJ_per_m3": 0.29, "anisotropy_energy_meV_per_magnetic_atom": 0.082, "easy_axis": "c", "direction_is_clear_of_the_k_point_error": true, "orbital_moments_μB": {"spins along c": {"Zr1": -0.029, "Zr3": -0.016, "Mn1": -0.003, "Mn2": -0.003, "Ni": 0.022}, "spins along a": {"Zr1": -0.018, "Zr3": -0.007, "Mn1": 0.0, "Mn2": 0.002, "Ni": 0.029}}}, "ground_state": {"method": "r²SCAN", "program": "dft", "energy_above_hull_meV_per_atom": 115, "magnetic_order": "ferrimagnetic", "kind_of_order_is_decided_in_this_method": false}, "notes_on_the_results": {"notes": ["In the calculated order, spins are parallel out to 3.09 Å, and opposed in all of the Mn1–Mn2 pairs at 3.95 Å and in none of the Mn1–Mn1 pairs at 4.01 Å. An element's sites are numbered as they come in the structure. The real crystal's pattern can be another.", "Spin–orbit coupling is added to the collinear state by second variation. In r²SCAN the spin moments within atomic spheres are Zr1 −0.72, Zr2 −0.03, Zr3 0.43, Mn1 3.64, Mn2 −3.63, Ni 0.34 μB. The magnetic atoms are taken to be those of Mn1 and Mn2.", "The easy axis is c. Spins at right angles to it, along a, cost 0.082 meV per magnetic atom more, so K = 0.285 MJ/m³, to within about 0.009 from the k-points and how they are summed.", "In meV per magnetic atom, the energy along a less that along c is made of +0.213 from spin–orbit coupling in second variation with smearing, +0.005 from removing the smearing and −0.136 from the dipolar fields between the atoms (without a sample's shape). Half the change in each element's spin–orbit energy is Zr +0.179, Mn +0.013, Ni +0.019. That splits what two elements cause together equally between them, and would add up to the first part if second order were exact.", "Orbital moments are means over a site's atoms, projected on orthogonalised (Löwdin) atomic orbitals, in second variation, and positive where parallel to the atom's spin.", "The dipolar part is summed over the spin density of the run without spin–orbit coupling. It leaves out each atom's field on itself, taking an atom to be all the points that lie nearest to it. With touching spheres as the atoms, it would be −0.137 meV per magnetic atom, in place of −0.136.", "In its projected form, r²SCAN sees the spin density only along the direction that is being tested, so a tilt of the spins away from that direction has no exchange field.", "The finest k-mesh has 1,568 points. The directions' energies are summed on it by tetrahedra, which have no smearing but converge more slowly with the k-mesh. The density, the spin and orbital moments and the elements' shares have a Gaussian smearing of 0.1 eV. The PAW data and the cutoff, of 528 eV, are the defaults of the DFT code.", "The remaining notes are on the crystal's structure and ground state.", "The crystal's relaxation moved far from the starting structure.", "The magnetic order is undecided, since the lowest states are too close to rank with confidence.", "Against the structure on which the magnetic orders were first compared, the lowest one's relaxation strains the crystal by up to 2.7%."]}, "run_times": {"this_property": ["r²SCAN single point (10 atoms, 196 k-points, spin-polarised): 49 s on 4 vCPUs (Intel Xeon).", "NumPy and SciPy, dipolar sum over the spin density: 11 s on 4 vCPUs (Intel Xeon).", "r²SCAN single point with force-theorem magnetic anisotropy, continued from the converged state, 2 runs (10 atoms, 196 k-points, spin-polarised): 2.2 min and 7.6 min (1,568-point k-mesh for the non-self-consistent bands) on 4 vCPUs (Intel Xeon).", "Together these used 43 vCPU-minutes."]}}